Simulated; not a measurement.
{"series": "On HfF₄(100), one Hf atom takes one py after another", "what_changes": "their number", "about": "These values are gathered from the members' own records, and the series may have further members that aren't given here. A pair of members is compared in the methods that have both. The methods disagree on it if two put it in opposite orders, each by more than any stated margin, and it's otherwise too close to tell if one is within that margin. Signs are counted likewise. A percentage is null where the mean size is within the margin. Agreement between methods doesn't show that they're right.", "quantities": [{"quantity": "the energy to take up the last ligand, in eV", "methods_and_checks": ["A model of a step in thermal atomic layer etching. Materials and reagents are varied systematically, so this pair needn't be a known or workable etch. Each value is the energy of its equation's right side less the left, so a large positive one is a very unfavourable step. What isn't in square brackets is a gas. Each gas is the one written molecule, though some would condense or form dimers, as those of Al and Ga do strongly. Plane-wave PAW DFT, with no zero-point terms. Learned potentials proposed the structures, r²SCAN+rVV10 converged them, and any other method is a single point on those. RPBE has no dispersion term, so can put a state that dispersion binds, as it does a large adsorbed molecule, far too high. This sort of step hasn't been checked against measurements on surfaces. With two or more ligands on the atom, one search alone can miss a far lower form. "], "members": [{"member": "1", "note": "[surface] + pyridine → [Hf with 1 py]. py is pyridine.", "r²SCAN+rVV10": -1.93, "HSE06-D3(BJ)": -1.81, "rev-vdW-DF2": -1.66, "RPBE": -0.56, "ωB97M-V": -1.93}, {"member": "2", "note": "[Hf with 1 py] + pyridine → [Hf with 2 py]. py is pyridine.", "r²SCAN+rVV10": -1.2, "HSE06-D3(BJ)": -1.01, "rev-vdW-DF2": -0.92, "ωB97M-V": -1.29}]}, {"quantity": "the energy for the atom to leave with its ligands, in eV", "methods_and_checks": ["A model of a step in thermal atomic layer etching. Materials and reagents are varied systematically, so this pair needn't be a known or workable etch. Each value is the energy of its equation's right side less the left, so a large positive one is a very unfavourable step. What isn't in square brackets is a gas. Each gas is the one written molecule, though some would condense or form dimers, as those of Al and Ga do strongly. Plane-wave PAW DFT, with no zero-point terms. Learned potentials proposed the structures, r²SCAN+rVV10 converged them, and any other method is a single point on those. RPBE has no dispersion term, so can put a state that dispersion binds, as it does a large adsorbed molecule, far too high. This sort of step hasn't been checked against measurements on surfaces. With two or more ligands on the atom, one search alone can miss a far lower form. "], "members": [{"member": "1", "note": "[Hf with 1 py] → [vacancy] + HfF₄(py).", "r²SCAN+rVV10": 4.37, "HSE06-D3(BJ)": 3.92, "rev-vdW-DF2": 3.29, "RPBE": 0.67, "ωB97M-V": 4.43}, {"member": "2", "note": "[Hf with 2 py] → [vacancy] + HfF₄(py)₂.", "r²SCAN+rVV10": 4.5, "HSE06-D3(BJ)": 3.93, "rev-vdW-DF2": 3.27, "ωB97M-V": 4.63}]}, {"quantity": "the energy of the whole removal from this site, in eV", "methods_and_checks": ["A model of a step in thermal atomic layer etching. Materials and reagents are varied systematically, so this pair needn't be a known or workable etch. Each value is the energy of its equation's right side less the left, so a large positive one is a very unfavourable step. What isn't in square brackets is a gas. Each gas is the one written molecule, though some would condense or form dimers, as those of Al and Ga do strongly. Plane-wave PAW DFT, with no zero-point terms. Learned potentials proposed the structures, r²SCAN+rVV10 converged them, and any other method is a single point on those. RPBE has no dispersion term, so can put a state that dispersion binds, as it does a large adsorbed molecule, far too high. This sort of step hasn't been checked against measurements on surfaces. With two or more ligands on the atom, one search alone can miss a far lower form. "], "members": [{"member": "1", "note": "[surface] + pyridine → [vacancy] + HfF₄(py).", "r²SCAN+rVV10": 2.45, "HSE06-D3(BJ)": 2.11, "rev-vdW-DF2": 1.63, "RPBE": 0.11, "ωB97M-V": 2.5}, {"member": "2", "note": "[surface] + 2 pyridine → [vacancy] + HfF₄(py)₂.", "r²SCAN+rVV10": 1.37, "HSE06-D3(BJ)": 1.11, "rev-vdW-DF2": 0.69, "RPBE": -0.37, "ωB97M-V": 1.4}], "agreement": {"margin": 0.03, "all methods but RPBE": {"on_each_member's_sign": {"agree": 2, "disagree": 0}, "on_each_pair's_order": {"agree": 1, "disagree": 0}}, "all methods": {"on_each_member's_sign": {"agree": 1, "disagree": 1}, "on_each_pair's_order": {"agree": 1, "disagree": 0}}, "HSE06-D3(BJ) against r²SCAN+rVV10": {"on_each_member's_sign": {"agree": 2, "disagree": 0}, "on_each_pair's_order": {"agree": 1, "disagree": 0}, "mean_difference": -0.3, "mean_absolute_difference_as_percent_of_the_mean_size": 15.7, "mean_absolute_difference_in_changes_between_members_as_percent_of_their_mean_size": 7.4}, "rev-vdW-DF2 against r²SCAN+rVV10": {"on_each_member's_sign": {"agree": 2, "disagree": 0}, "on_each_pair's_order": {"agree": 1, "disagree": 0}, "mean_difference": -0.75, "mean_absolute_difference_as_percent_of_the_mean_size": 39.3, "mean_absolute_difference_in_changes_between_members_as_percent_of_their_mean_size": 13.0}, "ωB97M-V against r²SCAN+rVV10": {"on_each_member's_sign": {"agree": 2, "disagree": 0}, "on_each_pair's_order": {"agree": 1, "disagree": 0}, "mean_difference": 0.04, "mean_absolute_difference_as_percent_of_the_mean_size": 2.1, "mean_absolute_difference_in_changes_between_members_as_percent_of_their_mean_size": 1.9}, "RPBE against r²SCAN+rVV10": {"on_each_member's_sign": {"agree": 1, "disagree": 1}, "on_each_pair's_order": {"agree": 1, "disagree": 0}, "mean_difference": -2.04, "mean_absolute_difference_as_percent_of_the_mean_size": 106.8, "mean_absolute_difference_in_changes_between_members_as_percent_of_their_mean_size": 55.6}}}, {"quantity": "the energy of the whole removal from the bulk crystal, in eV", "methods_and_checks": ["A model of a step in thermal atomic layer etching. Materials and reagents are varied systematically, so this pair needn't be a known or workable etch. Each value is the energy of its equation's right side less the left, so a large positive one is a very unfavourable step. What isn't in square brackets is a gas. Each gas is the one written molecule, though some would condense or form dimers, as those of Al and Ga do strongly. Plane-wave PAW DFT, with no zero-point terms. Learned potentials proposed the structures, r²SCAN+rVV10 converged them, and any other method is a single point on those. RPBE has no dispersion term, so can put a state that dispersion binds, as it does a large adsorbed molecule, far too high. This sort of step hasn't been checked against measurements on surfaces. With two or more ligands on the atom, one search alone can miss a far lower form. "], "members": [{"member": "1", "note": "[Hf's share of the crystal] + pyridine → HfF₄(py).", "r²SCAN+rVV10": 1.53, "HSE06-D3(BJ)": 1.26, "rev-vdW-DF2": 0.92, "RPBE": -0.21, "ωB97M-V": 1.58}, {"member": "2", "note": "[Hf's share of the crystal] + 2 pyridine → HfF₄(py)₂.", "r²SCAN+rVV10": 0.45, "HSE06-D3(BJ)": 0.26, "rev-vdW-DF2": -0.03, "RPBE": -0.69, "ωB97M-V": 0.48}], "agreement": {"margin": 0.03, "all methods but RPBE": {"on_each_member's_sign": {"agree": 1, "disagree": 0, "too_close_to_tell": 1}, "on_each_pair's_order": {"agree": 1, "disagree": 0}}, "all methods": {"on_each_member's_sign": {"agree": 0, "disagree": 2}, "on_each_pair's_order": {"agree": 1, "disagree": 0}}, "HSE06-D3(BJ) against r²SCAN+rVV10": {"on_each_member's_sign": {"agree": 2, "disagree": 0}, "on_each_pair's_order": {"agree": 1, "disagree": 0}, "mean_difference": -0.23, "mean_absolute_difference_as_percent_of_the_mean_size": 23.2, "mean_absolute_difference_in_changes_between_members_as_percent_of_their_mean_size": 7.4}, "rev-vdW-DF2 against r²SCAN+rVV10": {"on_each_member's_sign": {"agree": 1, "disagree": 0, "too_close_to_tell": 1}, "on_each_pair's_order": {"agree": 1, "disagree": 0}, "mean_difference": -0.545, "mean_absolute_difference_as_percent_of_the_mean_size": 55.1, "mean_absolute_difference_in_changes_between_members_as_percent_of_their_mean_size": 12.0}, "ωB97M-V against r²SCAN+rVV10": {"on_each_member's_sign": {"agree": 2, "disagree": 0}, "on_each_pair's_order": {"agree": 1, "disagree": 0}, "mean_difference": 0.04, "mean_absolute_difference_as_percent_of_the_mean_size": 4.0, "mean_absolute_difference_in_changes_between_members_as_percent_of_their_mean_size": 1.9}, "RPBE against r²SCAN+rVV10": {"on_each_member's_sign": {"agree": 0, "disagree": 2}, "on_each_pair's_order": {"agree": 1, "disagree": 0}, "mean_difference": -1.44, "mean_absolute_difference_as_percent_of_the_mean_size": 145.5, "mean_absolute_difference_in_changes_between_members_as_percent_of_their_mean_size": 55.6}}}]}